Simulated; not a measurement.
{"series": "Selective deposition: Mo(NMe₂)₄ [tetrakis(dimethylamido)molybdenum] on a layer of aniline on each surface", "what_changes": "the surface", "about": "These values are gathered from the members' own records, and the series may have further members that aren't given here. A pair of members is compared in the methods that have both. The methods disagree on it if two put it in opposite orders, each by more than any stated margin, and it's otherwise too close to tell if one is within that margin. Signs are counted likewise. A percentage is null where the mean size is within the margin. Agreement between methods doesn't show that they're right.", "quantities": [{"quantity": "the whole precursor's adsorption energy on the full layer, in eV", "methods_and_checks": ["Plane-wave PAW DFT on slabs in the DFT code. Learned potentials proposed the structures, r²SCAN+rVV10 converged them, and any other method is a single point on those. Energies have no zero-point terms. Each member has the fastest of its searched reactions, by transition-state theory at 250 °C and 10 Pa, so the sort can change along the series. A product can fall back until its by-product leaves, or until a further step uses it up, which is assumed to take a second. An H atom that splits off an arriving molecule on a metal is assumed not to return. The layer is one packing in a small periodic cell, on an ideal slab, and a missing molecule repeats in every cell. A real layer has a range of gaps, and boundaries and dirt, and can spread aside to make room. A co-reactant can also change it, as by hydrolysing a silane's remaining ligands. So these numbers don't say whether a real film grows. No barrier in a layer has been checked against a measurement. Forty cases on layers were searched again, from another seed and with twice the effort. In r²SCAN+rVV10, 76 bound states moved by 0.06 eV on average (5% of the binding), and three were lower by 0.2 to 0.9 eV. 126 reactions' tops moved by 0.15 eV (13% of their mean distance from the gas's level): 12 were lower by 0.2 to 1.3 eV, and 14 higher by 0.2 to 1.0. So the fastest rate at 250 °C moved over a hundredfold on 17 of 75 faces. Both searches share their potentials and their rules for sites, and can miss the same path. These are calculated steps on ideal slabs, and no forecast of whether or where a film grows, even where the methods agree. A rule that we built on such steps called 22 of 50 published cases of selective deposition rightly (44%), where always saying “no selectivity” gets 25."], "members": [{"member": "bare Mo(110)", "r²SCAN+rVV10": -0.76, "rev-vdW-DF2": -0.67, "optB88-vdW": -0.9}, {"member": "bare TiN(100)", "r²SCAN+rVV10": -0.66, "rev-vdW-DF2": -0.62, "optB88-vdW": -0.87}, {"member": "bare W(110)", "r²SCAN+rVV10": -0.81, "rev-vdW-DF2": -0.71, "optB88-vdW": -0.99}]}, {"quantity": "the energy of the fastest reaction's top on the full layer, from the reactants, in eV", "methods_and_checks": ["Plane-wave PAW DFT on slabs in the DFT code. Learned potentials proposed the structures, r²SCAN+rVV10 converged them, and any other method is a single point on those. Energies have no zero-point terms. Each member has the fastest of its searched reactions, by transition-state theory at 250 °C and 10 Pa, so the sort can change along the series. A product can fall back until its by-product leaves, or until a further step uses it up, which is assumed to take a second. An H atom that splits off an arriving molecule on a metal is assumed not to return. The layer is one packing in a small periodic cell, on an ideal slab, and a missing molecule repeats in every cell. A real layer has a range of gaps, and boundaries and dirt, and can spread aside to make room. A co-reactant can also change it, as by hydrolysing a silane's remaining ligands. So these numbers don't say whether a real film grows. No barrier in a layer has been checked against a measurement. Forty cases on layers were searched again, from another seed and with twice the effort. In r²SCAN+rVV10, 76 bound states moved by 0.06 eV on average (5% of the binding), and three were lower by 0.2 to 0.9 eV. 126 reactions' tops moved by 0.15 eV (13% of their mean distance from the gas's level): 12 were lower by 0.2 to 1.3 eV, and 14 higher by 0.2 to 1.0. So the fastest rate at 250 °C moved over a hundredfold on 17 of 75 faces. Both searches share their potentials and their rules for sites, and can miss the same path. These are calculated steps on ideal slabs, and no forecast of whether or where a film grows, even where the methods agree. A rule that we built on such steps called 22 of 50 published cases of selective deposition rightly (44%), where always saying “no selectivity” gets 25."], "members": [{"member": "bare Mo(110)", "note": "[C₆H₅N]H* + Mo(NMe₂)₄ → [C₆H₅N]Mo(NMe₂)₃* + HNMe₂, where the inhibitor's group is in square brackets.", "r²SCAN+rVV10": 0.96, "rev-vdW-DF2": 1.14, "optB88-vdW": 0.82}, {"member": "bare TiN(100)", "note": "Mo(NMe₂)₄ → C₈H₂₃MoN₄* + H*, by C–H scission, on the face's metal atoms. Its top is a constrained structure, and no saddle. Somewhere on its path inhibitors have moved across the face, with no barrier calculated for that.", "r²SCAN+rVV10": 3.65, "rev-vdW-DF2": 3.88, "optB88-vdW": 3.48}, {"member": "bare W(110)", "note": "Mo(NMe₂)₄ → C₈H₂₃MoN₄* + H*, by C–H scission. Somewhere on its path inhibitors have moved across the face, with no barrier calculated for that.", "r²SCAN+rVV10": 0.2, "rev-vdW-DF2": 0.35, "optB88-vdW": 0.07}]}, {"quantity": "the whole precursor's adsorption energy on the layer with one molecule missing, in eV", "methods_and_checks": ["Plane-wave PAW DFT on slabs in the DFT code. Learned potentials proposed the structures, r²SCAN+rVV10 converged them, and any other method is a single point on those. Energies have no zero-point terms. Each member has the fastest of its searched reactions, by transition-state theory at 250 °C and 10 Pa, so the sort can change along the series. A product can fall back until its by-product leaves, or until a further step uses it up, which is assumed to take a second. An H atom that splits off an arriving molecule on a metal is assumed not to return. The layer is one packing in a small periodic cell, on an ideal slab, and a missing molecule repeats in every cell. A real layer has a range of gaps, and boundaries and dirt, and can spread aside to make room. A co-reactant can also change it, as by hydrolysing a silane's remaining ligands. So these numbers don't say whether a real film grows. No barrier in a layer has been checked against a measurement. Forty cases on layers were searched again, from another seed and with twice the effort. In r²SCAN+rVV10, 76 bound states moved by 0.06 eV on average (5% of the binding), and three were lower by 0.2 to 0.9 eV. 126 reactions' tops moved by 0.15 eV (13% of their mean distance from the gas's level): 12 were lower by 0.2 to 1.3 eV, and 14 higher by 0.2 to 1.0. So the fastest rate at 250 °C moved over a hundredfold on 17 of 75 faces. Both searches share their potentials and their rules for sites, and can miss the same path. These are calculated steps on ideal slabs, and no forecast of whether or where a film grows, even where the methods agree. A rule that we built on such steps called 22 of 50 published cases of selective deposition rightly (44%), where always saying “no selectivity” gets 25."], "members": [{"member": "bare Mo(110)", "r²SCAN+rVV10": -1.01, "rev-vdW-DF2": -0.84, "optB88-vdW": -1.09}, {"member": "bare TiN(100)", "r²SCAN+rVV10": -0.77, "rev-vdW-DF2": -0.68, "optB88-vdW": -1.07}, {"member": "bare W(110)", "r²SCAN+rVV10": -0.94, "rev-vdW-DF2": -0.83, "optB88-vdW": -1.07}]}, {"quantity": "the energy of the fastest reaction's top on the layer with one molecule missing, from the reactants, in eV", "methods_and_checks": ["Plane-wave PAW DFT on slabs in the DFT code. Learned potentials proposed the structures, r²SCAN+rVV10 converged them, and any other method is a single point on those. Energies have no zero-point terms. Each member has the fastest of its searched reactions, by transition-state theory at 250 °C and 10 Pa, so the sort can change along the series. A product can fall back until its by-product leaves, or until a further step uses it up, which is assumed to take a second. An H atom that splits off an arriving molecule on a metal is assumed not to return. The layer is one packing in a small periodic cell, on an ideal slab, and a missing molecule repeats in every cell. A real layer has a range of gaps, and boundaries and dirt, and can spread aside to make room. A co-reactant can also change it, as by hydrolysing a silane's remaining ligands. So these numbers don't say whether a real film grows. No barrier in a layer has been checked against a measurement. Forty cases on layers were searched again, from another seed and with twice the effort. In r²SCAN+rVV10, 76 bound states moved by 0.06 eV on average (5% of the binding), and three were lower by 0.2 to 0.9 eV. 126 reactions' tops moved by 0.15 eV (13% of their mean distance from the gas's level): 12 were lower by 0.2 to 1.3 eV, and 14 higher by 0.2 to 1.0. So the fastest rate at 250 °C moved over a hundredfold on 17 of 75 faces. Both searches share their potentials and their rules for sites, and can miss the same path. These are calculated steps on ideal slabs, and no forecast of whether or where a film grows, even where the methods agree. A rule that we built on such steps called 22 of 50 published cases of selective deposition rightly (44%), where always saying “no selectivity” gets 25."], "members": [{"member": "bare Mo(110)", "note": "[C₆H₅N]H* + Mo(NMe₂)₄ → [C₆H₅N]Mo(NMe₂)₃* + HNMe₂, where the inhibitor's group is in square brackets.", "r²SCAN+rVV10": -0.75, "rev-vdW-DF2": -0.53, "optB88-vdW": -0.75}, {"member": "bare TiN(100)", "note": "[C₆H₅N]H* + Mo(NMe₂)₄ → [C₆H₅N]Mo(NMe₂)₃* + HNMe₂, where the inhibitor's group is in square brackets.", "r²SCAN+rVV10": 1.22, "rev-vdW-DF2": 1.61, "optB88-vdW": 1.22}, {"member": "bare W(110)", "note": "Mo(NMe₂)₄ → C₈H₂₃MoN₄* + H*, by C–H scission.", "r²SCAN+rVV10": -0.37, "rev-vdW-DF2": -0.19, "optB88-vdW": -0.35}]}]}